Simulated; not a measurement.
{"formula": "Zr2V3Pt", "space_group": "P6_3/mmc", "property": "orbital make-up of the electronic states", "method": {"name": "r²SCAN, with Löwdin's projections of the states", "program": "our DFT code", "known_error": "In our tests on 61 crystals, our DFT code and VASP agreed within 0.05 eV on a centre and 1 point on a share nine times in ten, but another choice of orbitals often changes a share by 10 to 60% of itself, and typically moves a centre by 0.1 eV, or by 0.3 for an early metal's d and 0.7 for a metal's p."}, "notes": ["Our DFT code projects the states on free atoms' orbitals, made orthogonal by Löwdin's method, and our own script averages over energy, so counts and shares are approximate.", "A shell's centre is the mean energy of the middle 80% of its filled states, over all its element's atoms, and its marks are the means around their 10% and 90% points. Its count includes its share of the bonds, so a formally empty shell has one too.", "Energies are from the Fermi level, and states are counted down to −12 eV, or −17 for Zr 4d and V 3d. A shell may have gaps between its marks, so its centre is a mean and needn't be a level. Weight in a distant band can pull a mark far out, and the centre too.", "Densities of states are of both spins, and are converged to about 5%, except beside narrow peaks and in dips. Those at the Fermi level are averaged over about 0.1 eV, so beside a steep edge they take in its tail.", "The rest of the states lies in shells that aren't named, such as most elements' outer s, or in no orbital, as between the atoms. Most metals' empty p shells aren't projected on, so their neighbours' counts and shares take in part of that weight.", "These states are calculated without spin–orbit coupling, which would split Pt 5d."], "caution": "The crystal's structure or ground state is in some doubt; see the notes after the results.", "structure": {"cell": {"a": 5.134, "c": 8.753}, "sites": [["Zr", "4f", "1/3", "2/3", 0.0596], ["V", "6h", 0.8274, 0.6548, 0.25], ["Pt", "2a", 0, 0, 0]], "relaxed_in": "r²SCAN", "starting_structure": "a guess, made by putting other elements into another crystal's structure, and relaxing or resizing it with learned potentials"}, "values": {"filled_shells": {"Zr 4d": {"electrons_per_atom": 3.1, "centre_eV": -1.65, "lower_mark_eV": -4.4, "upper_mark_eV": -0.4}, "V 3d": {"electrons_per_atom": 3.9, "centre_eV": -1.27, "lower_mark_eV": -3.5, "upper_mark_eV": -0.4}, "Pt 5d": {"electrons_per_atom": 8.8, "centre_eV": -4.39, "lower_mark_eV": -4.9, "upper_mark_eV": -2.8}}, "states_at_the_fermi_level_per_eV_per_atom": 0.71, "mean_states_per_eV_per_atom_in_ranges_from_the_fermi_level": {"−1.5 to 0 eV": 1.46, "−0.3 to 0 eV": 0.77, "0 to 0.3 eV": 0.77, "0 to 1.5 eV": 0.98}, "shares_at_the_fermi_level_percent": {"V 3d": 59, "Zr 4d": 26, "Pt 5d": 5, "the rest": 10}, "states_at_the_fermi_level_per_eV_per_atom_of_its_element": {"Zr 4d": 0.55, "V 3d": 0.85, "Pt 5d": 0.23}}, "ground_state": {"method": "r²SCAN", "program": "our DFT code", "energy_above_hull_meV_per_atom": 0, "magnetic_order": "antiferromagnetic"}, "notes_on_the_results": {"notes": ["Within 1.5 eV of the Fermi level the density of states, per eV and atom and averaged over about 0.1 eV, is highest (1.80) at −0.50 eV. It stays above half of that from −1.88 to −0.23 eV, which reaches beyond those 1.5 eV. Within 1.5 eV of the Fermi level it is lowest (0.43) at the upper end of that range.", "The remaining notes are on the crystal's structure and ground state.", "DFT often gives a metal weak moments that the real one lacks, so this one's may not be real."]}, "run_times": {"this_property": ["Our DFT code, r²SCAN single point with density of states (24 atoms, 112 k-points, 832-point k-mesh for the density of states, spin-polarised): 2.6 min on 16 vCPUs (AMD EPYC)."]}}